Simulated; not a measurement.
{"formula": "Ra3As2S8", "space_group": "P-3m1", "property": "Bader charges", "method": {"name": "r²SCAN+rVV10, with Bader's analysis of the density", "program": "our DFT code", "known_error": "In our tests on over 100 crystals, our DFT code's and VASP's mean charges of an element differed by 0.01 e in the median, and by about 0.3 e at most, in perchlorates, where our DFT code's match a calculation with all the electrons."}, "notes": ["Sites are numbered by element in the order of the structure's list, and are given only where an element's atoms differ by 0.05 e or more.", "A Bader charge is not an oxidation state: in a salt it's usually smaller, and in an alloy it also counts how the atoms share the space.", "Our own script averages the atoms' charges, and gives any maximum of the density on a bond between two like atoms of a non-metal or metalloid to those atoms.", "The values leave out spin–orbit coupling.", "The remaining notes are on the crystal's structure and ground state.", "Nearly all the compounds of Ra from which the hull is built are copies of like elements' compounds, so a missing competing phase is likelier than usual.", "The gap in r²SCAN+rVV10 is typically 20 to 30% too narrow, by our tests."], "structure": {"cell": {"a": 6.813, "c": 8.985}, "sites": [["Ra", "1a", 0, 0, 0], ["Ra", "2d", "1/3", "2/3", 0.3715], ["As", "2d", "1/3", "2/3", 0.785], ["S", "2d", "1/3", "2/3", 0.0228], ["S", "6i", 0.1647, 0.8353, 0.69]], "relaxed_in": "r²SCAN+rVV10", "starting_structure": "a guess, made by putting other elements into another crystal's structure, with its cell estimated from like compounds, by learned potentials and a fit to DFT's volumes"}, "values": {"mean_charges_e": {"Ra": 1.58, "As": 1.22, "S": -0.9}, "charges_of_unlike_sites_e": {"Ra1": 1.62, "Ra2": 1.56}, "mean_basin_volumes_Å3": {"Ra": 30.6, "As": 13.6, "S": 30.3}}, "ground_state": {"method": "r²SCAN+rVV10", "program": "our DFT code", "energy_above_hull_meV_per_atom": 0, "magnetic_order": "none"}, "run_times": {"this_property": ["Our DFT code, r²SCAN+rVV10 single point with Bader charges (13 atoms, 144 k-points): 66 s on 4 vCPUs (Intel Xeon)."]}}